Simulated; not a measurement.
{"property": "local vibrational modes of a defect", "host": "wurtzite AlN", "formula": "AlN", "defect": "Li on a site of Al paired with an interstitial H", "symbol": "Li_Al–H_i", "charge": "0", "space_group_of_the_host": "P6_3mc", "series": ["Local modes of an interstitial H paired with another defect, in wurtzite AlN", "Local modes of Li_Al–H_i in wurtzite AlN, by charge", "Local modes of Li_Al–H_i(0) across hosts"], "method": "Every value is calculated by DFT, and not measured, in the plane-wave PAW program VASP 6.6.1, and is in the meta-GGA r²SCAN unless it's under another method's name. The cell has 72 sites, on the lattice of r²SCAN in our DFT code, with one mean-value k-point, a cutoff of 500 eV and the PAW files Al, H_GW, Li_sv_GW and N_GW_new. Each run began with a rough one in PBEsol. The form and spin that it starts from were the lowest at this charge in HSE06, in a search of many sites, shapes and spins in our DFT code, on an earlier build, in which this charge is stable for some Fermi levels. That leaves out states whose carrier spreads into the host's bands. Such a search misses a lower form in about 4% of cases. r²SCAN relaxed that start, and moved each light atom (H#2 and Li#1) by ±0.02 Å along three axes. The other force constants began as the perfect supercell's in r²SCAN, with guessed springs for new bonds. Those that a local mode needs were then calculated, by further moves along it, until at least 95% of it lay along calculated moves. That analysis is by our own code. To compare methods, the screened hybrid HSE06 and the GGAs PBEsol and RPBE were each set to relax the defect in that cell, and to move it there along the highest of those modes, up to three (only the highest of a degenerate set), allowing for a small change in their shape. All keep that one lattice. Each method's own would change its values. A stretch's anharmonic levels solve Schrödinger's equation on r²SCAN's curve along that mode alone. That leaves out its coupling to bends, rotation and the neighbours' own motion, which matters most for H between two atoms or in a strong hydrogen bond. There is no dispersion term, spin–orbit coupling, temperature or zero-point expansion of the lattice.", "lab_check": "For modes of H, r²SCAN passed a check against 43 measured lines, mostly stretches, in Si, Ge, III–V and II–VI compounds and oxides. Taking the anharmonic fundamental where one is given, it was 3.3% off on average and 12% at worst, and its changes between defects in one host were 15% off, with the right sign in all 61 that were over 3%. Ten of those stretches have only a harmonic value, which was 5% too high on average. With the same anharmonic shifts, HSE06 was about 4% off (mostly too high), PBEsol 6% (mostly too low) and RPBE 3%. For modes of heavier atoms, r²SCAN passed a check against 45 measured lines in semiconductors, with none in an oxide. It found no mode for one. Its harmonic values of the rest were 2.0% off on average and 9% at worst, and its changes between defects in one host were 8% off, with the right sign in 269 of the 270 that were over 3%. HSE06 was about 2% off, and PBEsol and RPBE 3 to 4% too low. Over both H and heavier atoms, 45 isotope shifts were 4.6% off. Most of the measured lines were read in abstracts, reviews and tables, and no mode in a gap of the host's bands was among them.", "known_error": "In 95 defects in oxides, nitrides and other crystals with wide gaps, a cell of about twice this size changed local modes by 0.5% on average and 2.6% at most, but for one that relaxed otherwise. A 2×2×2 k-mesh changed those of about 120 defects by 0.2% on average and 3% at most. Harder PAW files at 950 eV changed 115 defects' modes by 0.5% on average and 7% at most. Moving every atom changed three defects' by at most 0.2%. A mode near a band's edge can count as local in one cell and not in another, and one can be missed if it's weakly localised, above all in a gap, or if it lies mostly on a displaced neighbour. Under 1,000 cm⁻¹ HSE06's values, which come from its forces, are now and then rough. ", "definitions": "A local mode here lies outside the perfect crystal's phonon bands (over 1% above their top, or in a gap and 2.5% clear of them), and has at least 30% of its kinetic energy on the light atoms and their neighbours. The defect's other atoms may have modes of their own, which are given apart, and only where they were calculated and lie over 2% above the bands. The point group is that of the atoms within about 3 Å of the defect, to 0.05 Å. Modes that it makes degenerate are given as one, at their mean, since the cell's shape and its k-points can split them, and can lower the point group too. Wavenumbers are harmonic unless they're called anharmonic, and are for each element's commonest isotope. Whether a mode shows in infrared absorption or Raman scattering isn't calculated. A light atom's force constants and own wavenumbers are with every other atom held, along its three principal axes, and aren't lines of a spectrum. Its quartiles are those of the wavenumbers among which its kinetic energy along that axis is shared once all atoms move. Inside the host's bands these are rough, since they rest mostly on the perfect crystal's force constants, and are no sharp lines. A small v is a vacancy.", "structure_in_r²SCAN": {"shape": "One Li lies 0.76 Å from a 4-fold site of Al, with 1 H at 1.82 Å, 4 N at 1.88 to 2.26 Å and 3 Al at 2.51 to 2.61 Å. One H lies between the sites, with 1 N at 1.01 Å. Those two atoms are 1.82 Å apart.", "point_group": "Cs, but within 0.15 Å of C3v", "atoms_Å": {"Li#1": "0.000 0.000 0.000", "H#2": "-0.001 -0.017 1.823", "N#3": "-0.001 0.058 2.834", "N#4": "1.659 -0.884 0.125", "N#5": "-1.668 -0.884 0.125", "N#6": "-0.007 2.067 0.088", "N#7": "-0.001 0.050 -2.259", "Al#8": "1.605 -0.863 -1.727", "Al#9": "-1.608 -0.864 -1.727", "Al#10": "-0.007 1.880 -1.810"}, "largest_force_left_eV/Å": 0.008}, "electrons_in_r²SCAN": {"net_spin_μB": 1, "moments_in_the_atoms'_spheres_μB": {"N#4": 0.05, "N#5": 0.05, "N#6": 0.47}, "least_gap_within_one_spin_at_the_k_point_eV": 0.41, "energies_of_other_net_spins_above_it_unrelaxed_eV": {"3 μB": 5.65}}, "top_of_the_host's_phonon_bands_in_r²SCAN": "898 cm⁻¹, from the force constants of a perfect cell of 160 sites. Those lack the long-range field of the longest longitudinal optical waves, which may lie higher, or in a gap. Without that field a gap among the optical bands can also close, and a mode in it then isn't listed.", "local_modes": [{"r²SCAN_wavenumber_cm⁻¹": 3533, "degeneracy": 1, "lies": "293% above the host's phonon bands", "motion": "It mainly stretches N#3–H#2.", "shares_of_its_kinetic_energy": {"H#2": 0.94, "N#3": 0.06}, "moves_for_a_longest_of_1": {"H#2": "0.00 -0.06 -1.00", "N#3": "0.00 0.00 0.07"}, "changes_of_bonds_with_those_moves": {"H#2–N#3": 1.07, "Li#1–H#2": -1.0}, "direction_of_H#2's_move": "3° from the c axis", "isotopes_in_r²SCAN": [{"change": "D in place of H at H#2", "wavenumber_cm⁻¹": 2571, "shift_cm⁻¹": -961.6, "ratio_of_H's_to_D's": 1.374}, {"change": "¹⁵N in place of ¹⁴N at N#3", "wavenumber_cm⁻¹": 3526, "shift_cm⁻¹": -6.7}], "anharmonic_in_r²SCAN": {"fundamental_cm⁻¹": 3416, "change_from_the_harmonic_%": -3.3, "first_overtone_cm⁻¹": 6722, "fundamental_with_D_cm⁻¹": 2509, "ratio_of_H's_to_D's": 1.362, "change_in_N#3–H#2_in_Å_and_energy_in_eV": ["-0.256 2.600", "-0.128 0.469", "0.000 0.000", "0.128 0.276", "0.256 0.885", "0.385 1.638"], "notes": ["Of the terms that are left out, the neighbours' giving way to its mean pull would by itself lower it by roughly 1%."]}, "by_method_cm⁻¹": {"r²SCAN": 3533, "HSE06": 3563, "PBEsol": 3429, "RPBE": 3506, "r²SCAN on a shifted 2×2×2 k-mesh": 3533}, "methods'_range_as_%_of_their_mean": 3.8}], "light_atoms_in_r²SCAN": [{"atom": "H#2", "neighbours_Å": {"N#3": 1.014, "Li#1": 1.823}, "angle_between_them_°": 175, "nearest_N_O_or_F_that_it_faces": "N#4, at 2.53 Å from it and 3.31 Å from N#3, with an angle of 134° at the H", "principal_axes": [{"axis": "0.00 0.06 1.00", "force_constant_eV/Å²": 43.6, "own_wavenumber_cm⁻¹": 3432, "quartiles_cm⁻¹": [3530, 3530, 3530]}, {"axis": "0.02 1.00 -0.06", "force_constant_eV/Å²": 2.02, "own_wavenumber_cm⁻¹": 739, "quartiles_cm⁻¹": [660, 800, 830]}, {"axis": "1.00 -0.02 0.00", "force_constant_eV/Å²": 1.59, "own_wavenumber_cm⁻¹": 654, "quartiles_cm⁻¹": [630, 650, 760]}], "harmonic_zero_point_energy_saved_by_D_meV": 85}, {"atom": "Li#1", "neighbours_Å": {"H#2": 1.823, "N#4": 1.884, "N#5": 1.892, "N#6": 2.069, "N#7": 2.259, "Al#8": 2.511, "Al#9": 2.513, "Al#10": 2.609}, "principal_axes": [{"axis": "-0.99 0.10 0.00", "force_constant_eV/Å²": 8.9, "own_wavenumber_cm⁻¹": 587, "quartiles_cm⁻¹": [460, 630, 660]}, {"axis": "0.10 0.99 0.08", "force_constant_eV/Å²": 5.62, "own_wavenumber_cm⁻¹": 467, "quartiles_cm⁻¹": [400, 490, 490]}, {"axis": "0.00 -0.08 1.00", "force_constant_eV/Å²": 4.45, "own_wavenumber_cm⁻¹": 416, "quartiles_cm⁻¹": [290, 410, 440]}]}], "bonds_by_method_Å": {"H#2–N#3": {"r²SCAN": 1.014, "HSE06": 1.014, "PBEsol": 1.027, "RPBE": 1.018, "r²SCAN on a shifted 2×2×2 k-mesh": 1.015}, "H#2···N#4": {"r²SCAN": 2.528, "HSE06": 2.513, "PBEsol": 2.533, "RPBE": 2.527, "r²SCAN on a shifted 2×2×2 k-mesh": 2.528}, "Li#1–H#2": {"r²SCAN": 1.823, "HSE06": 1.831, "PBEsol": 1.824, "RPBE": 1.811, "r²SCAN on a shifted 2×2×2 k-mesh": 1.823}}, "host_crystal": {"primitive_cell_Å": ["3.1071 0.0000 0.0000", "-1.5536 2.6908 0.0000", "0.0000 0.0000 4.9789"], "supercell_matrices": {"72 sites": [[-3, -1, -1], [3, 1, -1], [0, -3, 1]]}}, "run_times": ["r²SCAN relaxation, force constants and local modes, in VASP, in the small cell (73 atoms): 13,425 s on 16 vCPUs (AMD EPYC).", "HSE06 relaxation and displacements, in VASP, in the small cell (73 atoms): 787 s on 32 vCPUs (AMD EPYC).", "PBEsol relaxation and displacements, in VASP, in the small cell (73 atoms): 387 s on 16 vCPUs (AMD EPYC).", "RPBE relaxation and displacements, in VASP, in the small cell (73 atoms): 472 s on 16 vCPUs (Intel Xeon).", "r²SCAN relaxation and displacements, in VASP, in the small cell, on a 2×2×2 k-mesh (73 atoms): 1,367 s on 16 vCPUs (AMD EPYC).", "r²SCAN single point at another spin, in VASP, in the small cell (73 atoms): 139 s on 16 vCPUs (Intel Xeon)."]}